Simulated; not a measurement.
{"series": "Adsorption of RuCp2 on α-Al₂O₃(0001)", "what_changes": "how the surface is ended", "about": "These values are gathered from the members' own records, and the series may have further members that aren't given here. A pair of members is compared in the methods that have both. The methods disagree on it if two put it in opposite orders, each by more than any stated margin, and it's otherwise too close to tell if one is within that margin. Signs are counted likewise. A percentage is null where the mean size is within the margin. Agreement between methods doesn't show that they're right.", "quantities": [{"quantity": "adsorption energy, in eV", "methods_and_checks": ["Plane-wave PAW DFT, with one adsorbate in a periodic slab's cell. A learned potential proposed the poses, r²SCAN+rVV10 relaxed the best, and the other functionals took its lowest structure, which they relaxed again on metals and left as it was elsewhere, so another form may be lower in them. Each value is for the lowest structure found in which the adsorbate stays whole, counted from the clean slab and the free adsorbate, and is negative for binding. A member that reacted in every start, or in effect in its lowest structure, is missing. Reactions weren't searched for and no barrier was calculated, so a member with no remark on a lower product may be only metastable too. Members can also differ in their cell, as each one's coverage shows, and unlike surfaces in their slab's thickness and in how fully they're ended."], "members": [{"member": "bare α-Al₂O₃(0001)", "note": "0.7 per nm²; Ru bonded to the surface's Al at 2.88 Å; its class is unchecked against measurements", "r²SCAN+rVV10": -1.36, "rev-vdW-DF2": -1.19, "RPBE-D3": -1.41, "HSE06-D3": -1.55, "ωB97M-V": -1.44}, {"member": "chlorinated α-Al₂O₃(0001), with 5.1 terminal Cl and 5.1 bridging OH per nm²", "note": "0.7 per nm²; no bond to the surface; its class is unchecked against measurements", "r²SCAN+rVV10": -0.33, "rev-vdW-DF2": -0.29, "RPBE-D3": -0.34, "HSE06-D3": -0.4, "ωB97M-V": -0.38}, {"member": "fluorinated α-Al₂O₃(0001), with 15.3 bridging F per nm²", "note": "0.7 per nm²; no bond to the surface; its class is unchecked against measurements", "r²SCAN+rVV10": -0.42, "rev-vdW-DF2": -0.35, "RPBE-D3": -0.44, "HSE06-D3": -0.54, "ωB97M-V": -0.48}, {"member": "fluorinated α-Al₂O₃(0001), with 5.1 terminal F and 5.1 bridging F per nm²", "note": "0.7 per nm²; Ru bonded to the surface's Al at 2.55 Å, with 2 Al–F bonds of the slab opened; its class is unchecked against measurements", "r²SCAN+rVV10": -1.22, "rev-vdW-DF2": -0.92, "RPBE-D3": -0.97, "HSE06-D3": -1.14, "ωB97M-V": -1.24}, {"member": "hydroxylated α-Al₂O₃(0001), with 15.3 bridging OH per nm²", "note": "0.7 per nm²; no bond to the surface; its class is unchecked against measurements", "r²SCAN+rVV10": -0.83, "rev-vdW-DF2": -0.7, "RPBE-D3": -0.87, "HSE06-D3": -0.92, "ωB97M-V": -0.9}, {"member": "hydroxylated α-Al₂O₃(0001), with 5.1 terminal OH and 5.1 bridging OH per nm²", "note": "0.7 per nm²; Ru partly bonded to the surface's H at 2.27 Å, with 1 O–H bond of the slab opened; its class is unchecked against measurements", "r²SCAN+rVV10": -0.99, "rev-vdW-DF2": -0.84, "RPBE-D3": -0.94, "HSE06-D3": -1.02, "ωB97M-V": -0.99}], "agreement": {"margin": 0.05, "all methods": {"on_each_member's_sign": {"agree": 6, "disagree": 0}, "on_each_pair's_order": {"agree": 14, "disagree": 0, "too_close_to_tell": 1}}, "rev-vdW-DF2 against r²SCAN+rVV10": {"on_each_member's_sign": {"agree": 6, "disagree": 0}, "on_each_pair's_order": {"agree": 15, "disagree": 0}, "mean_difference": 0.143, "mean_absolute_difference_as_percent_of_the_mean_size": 16.7, "mean_absolute_difference_in_changes_between_members_as_percent_of_their_mean_size": 21.0}, "RPBE-D3 against r²SCAN+rVV10": {"on_each_member's_sign": {"agree": 6, "disagree": 0}, "on_each_pair's_order": {"agree": 14, "disagree": 0, "too_close_to_tell": 1}, "mean_difference": 0.03, "mean_absolute_difference_as_percent_of_the_mean_size": 8.2, "mean_absolute_difference_in_changes_between_members_as_percent_of_their_mean_size": 23.1}, "HSE06-D3 against r²SCAN+rVV10": {"on_each_member's_sign": {"agree": 6, "disagree": 0}, "on_each_pair's_order": {"agree": 15, "disagree": 0}, "mean_difference": -0.07, "mean_absolute_difference_as_percent_of_the_mean_size": 11.3, "mean_absolute_difference_in_changes_between_members_as_percent_of_their_mean_size": 21.3}, "ωB97M-V against r²SCAN+rVV10": {"on_each_member's_sign": {"agree": 6, "disagree": 0}, "on_each_pair's_order": {"agree": 15, "disagree": 0}, "mean_difference": -0.0467, "mean_absolute_difference_as_percent_of_the_mean_size": 5.4, "mean_absolute_difference_in_changes_between_members_as_percent_of_their_mean_size": 7.3}}}]}